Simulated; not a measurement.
{"formula": "Mn5S8", "space_group": "C2/m", "property": "Bader charges", "method": {"name": "r²SCAN, with Bader's analysis of the density", "program": "our DFT code", "known_error": "In our tests on over 100 crystals, our DFT code's and VASP's mean charges of an element differed by 0.01 e in the median, and by about 0.3 e at most, in perchlorates, where our DFT code's match a calculation with all the electrons."}, "notes": ["Sites are numbered by element in the order of the structure's list, and are given only where an element's atoms differ by 0.05 e or more.", "A Bader charge is not an oxidation state: in a salt it's usually smaller, and in an alloy it also counts how the atoms share the space.", "Our own script averages the atoms' charges, and gives any maximum of the density on a bond between two like atoms of a non-metal or metalloid to those atoms.", "Electrons between the atoms, as in an electride, count as an atom's unless the density has a maximum there.", "The remaining notes are on the crystal's structure and ground state.", "Without a U, r²SCAN can turn an insulating sulfide or selenide with moments into a metal, as r²SCAN did GaV₄S₈ in our tests, though most such metals had no gap in HSE06 either.", "r²SCAN can give a metal moments that are too large, or that the real one lacks, and can choose the wrong order.", "r²SCAN's large moments on Mn made several metals' volumes over 5% too large in our tests."], "caution": "The crystal's structure or ground state is in some doubt; see the notes after the results.", "structure": {"cell": {"a": 11.67, "b": 6.833, "c": 8.231, "beta": 133.47}, "sites": [["Mn", "2a", 0, 0, 0], ["Mn", "4h", 0, 0.2577, 0.5], ["Mn", "4i", 0.2613, 0, 0.008], ["S", "4i", 0.0192, 0, 0.3225], ["S", "4i", 0.4707, 0, 0.6709], ["S", "8j", 0.2155, 0.2463, 0.1658]], "relaxed_in": "r²SCAN", "starting_structure": "a guess, made by putting other elements into another crystal's structure, and relaxing or resizing it with learned potentials"}, "values": {"mean_charges_e": {"Mn": 1.32, "S": -0.83}, "charges_of_unlike_sites_e": {"Mn1": 1.27, "Mn2": 1.34, "Mn3": 1.33, "S1": -0.89, "S2": -0.72, "S3": -0.85}, "mean_basin_volumes_Å3": {"Mn": 9.6, "S": 23.7}}, "ground_state": {"method": "r²SCAN", "program": "our DFT code", "energy_above_hull_meV_per_atom": 36, "magnetic_order": "ferrimagnetic", "kind_of_order_is_decided_in_this_method": false}, "notes_on_the_results": {"notes": ["The remaining notes are on the crystal's structure and ground state.", "The magnetic order is undecided, since the lowest states are too close to rank with confidence.", "Against the structure on which the magnetic orders were first compared, the lowest one's relaxation strains the crystal by up to 1.6% and shifts atoms by up to 0.07 Å."]}, "run_times": {"this_property": ["Our DFT code, r²SCAN single point with Bader charges (13 atoms, 360 k-points, spin-polarised): 54 s on 16 vCPUs (AMD EPYC)."]}}